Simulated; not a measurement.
{"formula": "Ba2Rh4Ge5", "space_group": "Cmcm", "property": "plasma frequency and Fermi velocity", "method": {"name": "r²SCAN", "program": "The DFT code and BoltzTraP2 26.3.1", "known_error": "In our tests on 28 metals, its plasma frequencies missed the measured ones by 13% in the median and were mostly too high, most of all in the magnets Fe and FeSn, at 1.7 and 2.6 times the measured."}, "notes": ["BoltzTraP2 interpolated the bands from 616 irreducible k-points. The sums over the Fermi surface are at 300 K, without spin–orbit coupling. The plasma frequency is Drude's, unscreened. All electrons are taken to have one mean free path λ, which isn't calculated. Correlations that make electrons heavier are left out."], "caution": "Some of these results are doubtful; see the notes after them.", "structure": {"cell": {"a": 11.333, "b": 6.807, "c": 11.584}, "sites": [["Ba", "8e", 0.2006, 0, 0], ["Rh", "8f", 0, 0.3074, 0.1351], ["Rh", "8g", 0.1217, 0.6471, 0.25], ["Ge", "4c", 0, 0.9752, 0.25], ["Ge", "8f", 0, 0.3418, 0.573], ["Ge", "8g", 0.1897, 0.3015, 0.25]], "relaxed_in": "r²SCAN", "starting_structure": "a guess, made by putting other elements into another crystal's structure, and relaxing or resizing it with learned potentials"}, "values": {"plasma_frequency_eV": 0.97, "rms_fermi_velocity_1e5_m_per_s": 1.84, "resistivity_times_mean_free_path_1e-16_ohm_m2": 115, "lowest_plasma_frequency_eV": 0.88, "highest_plasma_frequency_eV": 1.09, "resistivity_times_mean_free_path_along_best_axis_1e-16_ohm_m2": 96.4, "resistivity_times_mean_free_path_along_worst_axis_1e-16_ohm_m2": 144}, "ground_state": {"method": "r²SCAN", "program": "dft", "energy_above_hull_meV_per_atom": 38, "magnetic_order": "none"}, "notes_on_the_results": {"notes": ["The plasma frequency is 1.09 eV along c, 0.92 along a and 0.88 along b, with a root mean square of 0.97. On their own k-mesh, these sums have 0.21 states per eV and atom at the Fermi level.", "The resistivity times λ is 96.4 × 10⁻¹⁶ Ω m² along c, 113 along b and 144 along a, with a harmonic mean of 115.", "In this method it has few carriers, whose number rests on a slight overlap of the bands, so these figures are only rough."]}, "run_times": {"this_property": ["r²SCAN single point with band energies, 7 runs (22 atoms, 108 k-points): from 23 s (bands at 93 k-points) to 2.5 min (bands at 320 k-points) on 16 vCPUs, summing to 11 min.", "BoltzTraP2, band interpolation and Boltzmann transport, 4 runs (22 atoms, 9 bands): from 3 s (40 irreducible k-points) to 6 s (616 irreducible k-points) on 4 vCPUs (AMD EPYC), summing to 16 s.", "Together these used 2.9 vCPU-hours."]}}